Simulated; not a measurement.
{"formula": "SrAl4Sb2O12", "space_group": "I4/m", "property": "orbital make-up of the electronic states", "method": {"name": "r²SCAN, with Löwdin's projections of the states", "program": "our DFT code", "known_error": "In our tests on 61 crystals, our DFT code and VASP agreed within 0.05 eV on a centre and 1 point on a share nine times in ten, but another choice of orbitals often changes a share by 10 to 60% of itself, and typically moves a centre by 0.1 eV, or by 0.3 for an early metal's d and 0.7 for a metal's p."}, "notes": ["Our DFT code projects the states on free atoms' orbitals, made orthogonal by Löwdin's method, and our own script averages over energy, so counts and shares are approximate.", "A shell's centre is the mean energy of the middle 80% of its filled states, over all its element's atoms, and its marks are the means around their 10% and 90% points. Its count includes its share of the bonds, so a formally empty shell has one too.", "What a shell has below the lowest energy that is counted, as in the 2s bands of N, O and F, is left out, so its count can be short.", "Energies are from the valence-band top, and states are counted down to −12 eV, or −17 for Sb 5s. A shell may have gaps between its marks, so its centre is a mean and needn't be a level. Weight in a distant band can pull a mark far out, and the centre too.", "The shares of the highest filled and the lowest empty state are means over any states that are degenerate with them. Those within 0.3 eV can differ, since a flatter band nearby can outweigh that state.", "The empty d shell of Sr is projected on for the shares, and not for the counts.", "The d shell of Sr is wide enough to take in part of the neighbours' states, so its weight in the filled states can be too high.", "These states are calculated without spin–orbit coupling, which would split Sb 5p.", "The remaining notes are on the crystal's structure and ground state.", "The gap in r²SCAN is typically 20 to 30% too narrow, by our tests."], "caution": "Some of these results are doubtful; see the notes after them.", "structure": {"cell": {"a": 9.792, "c": 8.779}, "sites": [["Sr", "4e", 0, 0, 0.224], ["Al", "16i", 0.1489, 0.3334, 0.1658], ["Sb", "8h", 0.1648, 0.6488, 0], ["O", "8h", 0.1489, 0.1981, 0], ["O", "8h", 0.1584, 0.4513, 0], ["O", "16i", 0.0395, 0.6679, 0.174], ["O", "16i", 0.1543, 0.1986, 0.3304]], "relaxed_in": "r²SCAN", "starting_structure": "a guess, made by putting other elements into another crystal's structure, and relaxing or resizing it with learned potentials"}, "values": {"filled_shells": {"Al 3p": {"electrons_per_atom": 0.7, "centre_eV": -3.78, "lower_mark_eV": -5.7, "upper_mark_eV": -1.9}, "Sb 5s": {"electrons_per_atom": 0.7, "centre_eV": -8.06, "lower_mark_eV": -8.3, "upper_mark_eV": -5.8}, "Sb 5p": {"electrons_per_atom": 1.1, "centre_eV": -4.69, "lower_mark_eV": -5.9, "upper_mark_eV": -2.6}, "O 2p": {"electrons_per_atom": 5.1, "centre_eV": -2.58, "lower_mark_eV": -5.7, "upper_mark_eV": -0.8}}, "shares_within_0.3_eV_of_the_valence_band_top_percent": {"O 2p": 98, "the rest": 2}, "shares_within_0.3_eV_of_the_conduction_band_bottom_percent": {"Sb 5s": 24, "O 2p": 21, "Sr 4d": 2, "Al 3p": 1, "the rest": 52}, "shares_of_the_highest_filled_state_percent": {"O 2p": 99, "the rest": 1}, "shares_of_the_lowest_empty_state_percent": {"Sb 5s": 23, "O 2p": 17, "Sr 4d": 2, "the rest": 58}}, "ground_state": {"method": "r²SCAN", "program": "our DFT code", "energy_above_hull_meV_per_atom": 1, "magnetic_order": "none"}, "notes_on_the_results": {"notes": ["The rest of the states lies in shells that aren't named, such as most elements' outer s, or in no orbital, as between the atoms. At the conduction-band bottom it is so large that the named shells are a poor description. Most metals' empty p shells aren't projected on, so their neighbours' counts and shares take in part of that weight."]}, "run_times": {"this_property": ["Our DFT code, r²SCAN single point with density of states, 2 runs (38 atoms, 4×4×4 k-mesh, 9×9×9 k-mesh for the density of states): 54 to 63 s each on 16 vCPUs (AMD EPYC).", "Of these, the runs added for the analysis of the shells (methods run: r²SCAN) used 17 vCPU-minutes.", "Of these, the runs added for the analysis of the band edges (methods run: r²SCAN) used 14 vCPU-minutes.", "A calculation may also rest on runs that weren't added for it."]}}